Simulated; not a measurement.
{"material": "P2₁/m ZrSe₃(001) on F-43m ScNiSb(110)", "family": "junctions of semiconductors and insulators", "design": {"substrate": "ScNiSb", "film": "ZrSe3", "fit": 1}, "method": "One abrupt interface between two stoichiometric slabs in vacuum, at 0 K, with the film strained to the substrate. Indices are on the axes of each space group's standard setting. Each crystal was relaxed beforehand in r²SCAN+rVV10 in VASP. The learned potential PET-MAD ranked its faces and endings, and with D3 chose the arrangement, and but for magnetic metals and some other magnets set the film's thinning and inner displacements and each slab's far face, which DFT holds as they are. r²SCAN+rVV10 in our DFT code (PAW, 480 eV, dipole correction) relaxed up to 6 Å on each side of the interface, and the same atoms of each slab alone, for up to three pairs of endings. The values are those of the pair with the highest work of separation less the cost of its two cuts, which is the potential's less what the bare slabs gain in DFT. Band edges are those of the unstrained bulk crystals in HSE06, plus any spin–orbit shift from r²SCAN in VASP, lined up by the atoms' potentials in each slab's middle, and followed to the interface along any field there.", "check_against_measurements": {"summary": "The valence offsets were compared with published measurements on 103 pairs, whatever face was measured, and the conduction offsets on 40, many of them derived from measured gaps. They were 0.91 and 0.93 eV off (root mean square). Half of the valence offsets were within 0.38 eV, but 19 missed by over 1 eV, and the worst by 3.9 eV. Sorted afterwards, those with a face that is said to be made neutral by a partly filled plane, or with a warning of a field, did no better than predicting no change, and those with a gap of over 6 eV were about 1.2 eV off. The work and the dipole are unchecked. About a fifth of the library was added after this comparison: most of its magnets, ordered alloys and semimetals, every crystal of over 24 atoms, and those with Pr, Nd or a noble gas.", "properties": {"valence offset": {"bar": "missed, with a mean error in a change of 0.92 eV, against a bar of 0.35 and 1.76 for predicting no change", "least_change_taken_as_resolved": "0.95 eV"}, "conduction offset": {"bar": "missed, with a mean error in a change of 0.70 eV, against a bar of 0.35 and 1.42 for predicting no change", "least_change_taken_as_resolved": "0.95 eV"}}}, "known_limit": "Our DFT code often warns that a k-mesh, which is shifted off Γ, lacks the crystal's symmetry. For 107 bulk crystals with that warning, the HSE06 gaps were within 0.1 eV of VASP's. Its effect on the slabs is untested.", "warnings": ["Nothing tests how far the two crystals would react in time, or whether this interface could be grown. Other faces, endings or oxygen contents can give very different values."], "caution": "Some of these results are doubtful; see the notes after them.", "substrate": {"formula": "ScNiSb", "space_group": "F-43m", "lattice_lengths_A": [6.066, 6.066, 6.066], "face": "(110)", "cells_in_the_ending": 1, "outer_planes_before_relaxing": "ScNiSb, ScNiSb at 2.1 Å", "on_the_relaxed_bare_face": "each element's outermost atom lies at a depth of 0.0 Å for Sb, 0.2 Å for Sc and 0.3 Å for Ni", "hse06_gap_eV": 0.36, "r2scan_rvv10_gap_without_spin_orbit_coupling_eV": 0.35, "spin_orbit_coupling_included": true, "bare_ionisation_energy_eV": 4.02, "bare_electron_affinity_eV": 3.66}, "film": {"formula": "ZrSe3", "space_group": "P2_1/m", "lattice_lengths_A": [5.418, 3.761, 9.544], "face": "(001)", "cells_in_the_ending": 1, "outer_planes_before_relaxing": "Se₂, Zr at 1.7 Å, Se at 2.6 Å", "on_the_relaxed_bare_face": "each element's outermost atom lies at a depth of 0.0 Å for Se and 1.7 Å for Zr", "note": "The lattice lengths are the unstrained crystal's, and the bare levels the strained film's.", "hse06_gap_eV": 0.95, "r2scan_rvv10_gap_without_spin_orbit_coupling_eV": 0.56, "spin_orbit_coupling_included": true, "bare_ionisation_energy_eV": 5.64, "bare_electron_affinity_eV": 4.69}, "fit": "4 cells of ZrSe₃(001) on 3 of ScNiSb(110), with [010] along [1-1-2], in 78.1 Å² and 195 atoms; the film is strained by −1.2% and −3.0% in the plane and +2.0% along its normal", "values": {"valence_offset_eV": -0.86, "conduction_offset_eV": -0.28, "work_of_separation_J_per_m2": 1.04, "shortest_distance_across_A": 2.41, "interface_dipole_eV": 0.76, "alignment": "staggered (type II), with the lower conduction edge in ZrSe₃ and the higher valence edge in ScNiSb"}, "standard_errors": {"valence_offset_eV": 0.2, "conduction_offset_eV": 0.2, "interface_dipole_eV": 0.2}, "definitions": {"valence_offset_eV": "The film's valence edge less the substrate's.", "conduction_offset_eV": "The film's conduction edge less the substrate's.", "work_of_separation_J_per_m2": "The energy to part the interface into two relaxed slabs, with the film still strained.", "shortest_distance_across_A": "The shortest distance between an atom of the substrate and one of the film.", "interface_dipole_eV": "How far joining raises the film's levels against the substrate's, from where a common vacuum level puts them.", "standard_errors": "Rough allowances for tied endings, a field in a slab, charge in r²SCAN's bands or a semimetal's gap on the k-mesh. They aren't statistical, and leave out the method's own error."}, "search": ["the learned potential PET-MAD, with D3's dispersion, relaxed 32 placings, and has a work of separation of 1.26 J/m² for this one", "ScNiSb ends, before relaxing and in one cell of its face, in ScNiSb, ScNiSb at 2.1 Å", "ZrSe₃ ends, before relaxing and in one cell of its face, in Se₂, Zr at 1.7 Å, Se at 2.6 Å"], "other_endings": [], "bonding": "shortest distance across 2.41 Å (Se–Ni, the film's atom first); contacts within 1.17 times their covalent radii and 0.7 Å of both atoms' shortest: Se–Ni 3.8 per nm² at 2.41–2.53 Å, Se–Sc 7.7 per nm² at 2.59–2.91 Å, Se–Sb 1.3 per nm² at 2.95 Å", "structure": {"cell_A": [[4.289, 6.066, 0.0], [-8.578, 6.066, 0.0], [0.0, 0.0, 64.0]], "symbols": "Sc Ni Sb Sc Ni Sb Sc Ni Sb Sc Ni Sb Sc Ni Sb Sc Ni Sb Sc Ni Sb Sc Ni Sb Sc Ni Sb Sc Ni Sb Sc Ni Sb Sc Ni Sb Sc Ni Sb Sc Ni Sb Sc Ni Sb Sc Ni Sb Sc Ni Sb Sc Ni Sb Sc Ni Sb Sc Ni Sb Sc Ni Sb Sc Ni Sb Sc Ni Sb Sc Ni Sb Sc Ni Sb Sc Ni Sb Sc Ni Sb Sc Ni Sb Sc Ni Sb Sc Ni Sb Sc Ni Sb Sc Ni Sb Sc Ni Sb Se Se Zr Se Se Zr Se Se Se Se Zr Se Se Zr Se Se Se Se Zr Se Se Zr Se Se Se Se Zr Se Se Zr Se Se Se Se Zr Se Se Zr Se Se Se Se Zr Se Se Zr Se Se Se Se Zr Se Se Zr Se Se Se Se Zr Se Se Zr Se Se Se Se Zr Se Se Zr Se Se Se Se Zr Se Se Zr Se Se Se Se Zr Se Se Zr Se Se Se Se Zr Se Se Zr Se Se", "substrate_atoms": 99, "positions_from_the_learned_potential_A": [[-4.29, 6.03, 7.33], [-2.14, 10.52, 7.43], [-4.29, 9.08, 7.13], [-2.14, 9.09, 9.38], [-4.29, 7.57, 9.43], [-6.43, 6.08, 9.41], [-4.29, 6.07, 11.55], [-2.15, 10.61, 11.55], [-4.29, 9.1, 11.54], [-2.14, 9.1, 13.67], [-4.29, 7.58, 13.67], [-2.14, 6.07, 13.67], [-4.29, 12.13, 15.82], [-6.43, 4.55, 15.82], [-4.29, 9.1, 15.82], [-2.14, 9.1, 17.96], [-4.29, 7.58, 17.96], [-2.14, 6.07, 17.96], [-4.29, 6.07, 20.11], [-2.14, 10.62, 20.11], [-4.29, 9.1, 20.11], [-2.14, 9.1, 22.25], [-4.29, 7.58, 22.25], [-2.14, 6.07, 22.25], [-4.3, 6.06, 24.4], [-6.43, 4.55, 24.4], [-4.29, 9.09, 24.37], [-2.16, 9.11, 26.53], [-4.29, 7.57, 26.5], [-2.16, 6.1, 26.53], [-4.23, 6.19, 28.84], [-6.35, 4.51, 28.71], [-4.32, 9.21, 28.54], [-4.29, 12.1, 7.33], [2.14, 4.45, 7.43], [0.0, 3.01, 7.13], [-6.43, 9.09, 9.38], [-0.0, 1.51, 9.43], [2.14, 6.08, 9.41], [-8.58, 6.07, 11.55], [2.14, 4.55, 11.55], [-0.0, 3.03, 11.54], [-6.43, 9.1, 13.67], [-0.0, 1.52, 13.67], [-6.43, 6.07, 13.67], [-0.0, 6.07, 15.82], [2.14, 4.55, 15.82], [0.0, 3.03, 15.82], [2.14, 3.03, 17.96], [0.0, 1.52, 17.96], [-6.43, 6.07, 17.96], [0.0, 0.0, 20.11], [2.14, 4.55, 20.11], [-0.0, 3.03, 20.11], [-6.43, 9.1, 22.25], [0.0, 1.52, 22.25], [-6.43, 6.07, 22.25], [-4.27, 12.11, 24.38], [2.14, 4.55, 24.35], [0.0, 3.03, 24.36], [2.14, 3.03, 26.47], [0.01, 1.49, 26.46], [-6.43, 6.07, 26.62], [-0.07, 0.06, 28.81], [2.11, 4.58, 28.47], [0.02, 3.06, 28.54], [0.0, 6.03, 7.33], [-2.14, 4.45, 7.43], [0.0, 9.08, 7.13], [-2.14, 3.03, 9.38], [-0.0, 7.57, 9.43], [-2.15, 6.08, 9.41], [0.0, 6.07, 11.55], [-2.15, 4.55, 11.55], [-4.29, 3.03, 11.54], [-2.14, 3.03, 13.67], [0.0, 7.58, 13.67], [2.14, 6.07, 13.67], [-4.29, 6.07, 15.82], [-2.14, 4.55, 15.82], [0.0, 9.1, 15.82], [-2.14, 3.03, 17.96], [-0.0, 7.58, 17.96], [2.14, 6.07, 17.96], [0.0, 6.07, 20.11], [-2.14, 4.55, 20.11], [-0.0, 9.1, 20.11], [-2.14, 3.03, 22.25], [-0.0, 7.58, 22.25], [2.14, 6.07, 22.25], [-0.0, 6.07, 24.38], [-2.15, 4.55, 24.38], [-0.0, 9.09, 24.39], [-2.1, 3.04, 26.5], [-0.01, 7.59, 26.53], [2.14, 6.09, 26.46], [-0.06, 6.09, 28.74], [-2.15, 4.58, 28.6], [-4.24, 3.15, 28.54], [-0.44, 2.21, 56.87], [-2.81, 3.89, 56.87], [-0.55, 9.11, 55.23], [1.6, 7.6, 54.2], [-3.76, 4.56, 53.22], [-1.62, 3.05, 52.2], [0.69, 8.35, 50.55], [2.49, 6.85, 50.52], [-3.67, 4.61, 47.24], [-1.88, 3.11, 47.22], [0.43, 8.42, 45.56], [2.58, 6.9, 44.56], [-2.79, 3.87, 43.55], [-0.64, 2.36, 42.55], [1.67, 7.66, 40.9], [-0.82, 9.2, 40.87], [-2.7, 3.92, 37.59], [-0.9, 2.42, 37.56], [1.41, 7.73, 35.91], [-0.75, 9.26, 34.81], [-1.84, 3.16, 33.91], [-3.97, 4.75, 32.8], [1.99, 6.08, 30.32], [0.3, 8.53, 31.34], [-4.73, 5.24, 56.87], [-7.1, 6.92, 56.87], [3.74, 6.08, 55.23], [-2.69, 10.63, 54.2], [0.53, 1.53, 53.22], [-5.91, 6.08, 52.2], [-3.6, 11.38, 50.55], [-1.8, 9.89, 50.52], [0.62, 1.58, 47.24], [-6.17, 6.15, 47.22], [-3.86, 11.45, 45.56], [-1.71, 9.94, 44.56], [-7.08, 6.91, 43.55], [-4.93, 5.39, 42.55], [-2.62, 10.69, 40.9], [3.47, 6.16, 40.87], [-6.99, 6.96, 37.59], [-5.19, 5.45, 37.56], [-2.88, 10.76, 35.91], [3.48, 6.13, 34.9], [-6.05, 6.2, 33.97], [0.43, 1.67, 33.17], [-1.9, 10.29, 31.13], [-3.93, 11.7, 31.43], [1.71, 5.24, 56.87], [-0.67, 6.92, 56.87], [-2.69, 6.08, 55.23], [-0.55, 4.56, 54.2], [-1.62, 7.6, 53.22], [0.53, 6.08, 52.2], [-1.45, 5.32, 50.55], [0.34, 3.82, 50.52], [-1.53, 7.65, 47.24], [0.26, 6.15, 47.22], [-1.71, 5.39, 45.56], [0.43, 3.87, 44.56], [-0.64, 6.91, 43.55], [1.5, 5.39, 42.55], [-0.48, 4.62, 40.9], [-2.97, 6.16, 40.87], [-0.55, 6.96, 37.59], [1.24, 5.45, 37.56], [-0.73, 4.7, 35.91], [-2.84, 6.23, 34.8], [0.32, 6.22, 33.82], [-1.84, 7.8, 32.79], [0.18, 3.64, 31.53], [-1.89, 5.39, 30.87], [-2.58, 8.27, 56.87], [-4.95, 9.95, 56.87], [1.6, 3.05, 55.23], [-4.84, 7.6, 54.2], [2.67, 4.56, 53.22], [-3.76, 9.12, 52.2], [-5.74, 8.35, 50.55], [-3.95, 6.85, 50.52], [2.76, 4.61, 47.24], [-4.03, 9.18, 47.22], [-6.0, 8.42, 45.56], [-3.85, 6.9, 44.56], [-4.93, 9.94, 43.55], [-2.79, 8.42, 42.55], [-4.77, 7.66, 40.9], [1.32, 3.13, 40.87], [-4.84, 9.99, 37.59], [-3.05, 8.49, 37.56], [-5.02, 7.73, 35.91], [1.47, 3.25, 34.97], [-3.96, 9.28, 33.89], [2.41, 4.67, 32.78], [-4.04, 7.11, 31.36], [-6.22, 8.48, 31.37]], "relaxed_positions_A": [[-4.29, 6.03, 7.33], [-2.14, 10.52, 7.43], [-4.29, 9.08, 7.13], [-2.14, 9.09, 9.38], [-4.29, 7.57, 9.43], [-6.43, 6.08, 9.41], [-4.29, 6.07, 11.55], [-2.15, 10.61, 11.55], [-4.29, 9.1, 11.54], [-2.14, 9.1, 13.67], [-4.29, 7.58, 13.67], [-2.14, 6.07, 13.67], [-4.29, 12.13, 15.82], [-6.43, 4.55, 15.82], [-4.29, 9.1, 15.82], [-2.14, 9.1, 17.96], [-4.29, 7.58, 17.96], [-2.14, 6.07, 17.96], [-4.29, 6.07, 20.11], [-2.14, 10.62, 20.11], [-4.29, 9.1, 20.11], [-2.14, 9.1, 22.25], [-4.29, 7.58, 22.25], [-2.14, 6.07, 22.25], [-4.31, 6.06, 24.41], [-6.43, 4.54, 24.41], [-4.28, 9.08, 24.38], [-2.15, 9.08, 26.54], [-4.28, 7.55, 26.55], [-2.16, 6.06, 26.52], [-4.2, 6.17, 28.91], [-6.37, 4.47, 28.71], [-4.31, 9.21, 28.54], [-4.29, 12.1, 7.33], [2.14, 4.45, 7.43], [0.0, 3.01, 7.13], [-6.43, 9.09, 9.38], [-0.0, 1.51, 9.43], [2.14, 6.08, 9.41], [-8.58, 6.07, 11.55], [2.14, 4.55, 11.55], [-0.0, 3.03, 11.54], [-6.43, 9.1, 13.67], [0.0, 1.52, 13.67], [-6.43, 6.07, 13.67], [0.0, 6.07, 15.82], [2.14, 4.55, 15.82], [0.0, 3.03, 15.82], [2.14, 3.03, 17.96], [0.0, 1.52, 17.96], [-6.43, 6.07, 17.96], [0.0, 0.0, 20.11], [2.14, 4.55, 20.11], [0.0, 3.03, 20.11], [-6.43, 9.1, 22.25], [0.0, 1.52, 22.25], [-6.43, 6.07, 22.25], [-4.26, 12.11, 24.4], [2.15, 4.55, 24.36], [0.01, 3.02, 24.36], [2.15, 2.99, 26.47], [0.01, 1.47, 26.5], [-6.42, 6.05, 26.65], [-0.06, 0.05, 28.84], [2.13, 4.54, 28.52], [0.02, 3.1, 28.52], [0.0, 6.03, 7.33], [-2.14, 4.45, 7.43], [0.0, 9.08, 7.13], [-2.14, 3.03, 9.38], [-0.0, 7.57, 9.43], [-2.15, 6.08, 9.41], [0.0, 6.07, 11.55], [-2.15, 4.55, 11.55], [-4.29, 3.03, 11.54], [-2.14, 3.03, 13.67], [0.0, 7.58, 13.67], [2.14, 6.07, 13.67], [-4.29, 6.07, 15.82], [-2.14, 4.55, 15.82], [0.0, 9.1, 15.82], [-2.14, 3.03, 17.96], [0.0, 7.58, 17.96], [2.14, 6.07, 17.96], [0.0, 6.07, 20.11], [-2.14, 4.55, 20.11], [0.0, 9.1, 20.11], [-2.14, 3.03, 22.25], [0.0, 7.58, 22.25], [2.14, 6.07, 22.25], [-0.0, 6.05, 24.39], [-2.14, 4.55, 24.37], [-0.0, 9.09, 24.39], [-2.11, 2.99, 26.48], [0.0, 7.56, 26.53], [2.15, 6.05, 26.49], [-0.09, 6.1, 28.76], [-2.13, 4.51, 28.54], [-4.23, 3.15, 28.51], [-0.47, 2.28, 56.89], [-2.85, 3.96, 56.9], [-0.58, 9.18, 55.25], [1.56, 7.67, 54.22], [-3.8, 4.63, 53.24], [-1.65, 3.12, 52.23], [0.65, 8.42, 50.58], [2.45, 6.92, 50.55], [-3.71, 4.68, 47.27], [-1.92, 3.18, 47.24], [0.4, 8.49, 45.59], [2.54, 6.97, 44.58], [-2.82, 3.94, 43.58], [-0.68, 2.43, 42.58], [1.63, 7.73, 40.92], [-0.86, 9.26, 40.9], [-2.73, 3.99, 37.62], [-0.94, 2.49, 37.59], [1.37, 7.8, 35.94], [-0.78, 9.34, 34.86], [-1.88, 3.23, 33.94], [-4.0, 4.82, 32.83], [1.99, 6.16, 30.3], [0.3, 8.61, 31.39], [-4.76, 5.31, 56.89], [-7.14, 6.99, 56.9], [3.7, 6.15, 55.25], [-2.73, 10.7, 54.22], [0.49, 1.6, 53.24], [-5.94, 6.15, 52.23], [-3.64, 11.45, 50.58], [-1.84, 9.95, 50.55], [0.58, 1.65, 47.27], [-6.21, 6.21, 47.24], [-3.89, 11.52, 45.59], [-1.75, 10.0, 44.58], [-7.11, 6.97, 43.58], [-4.97, 5.46, 42.58], [-2.66, 10.76, 40.92], [3.43, 6.23, 40.9], [-7.02, 7.02, 37.62], [-5.23, 5.52, 37.59], [-2.92, 10.83, 35.94], [3.44, 6.2, 34.94], [-6.09, 6.26, 34.0], [0.39, 1.75, 33.2], [-1.87, 10.27, 31.22], [-3.93, 11.72, 31.48], [1.67, 5.31, 56.89], [-0.7, 6.99, 56.9], [-2.73, 6.15, 55.25], [-0.58, 4.63, 54.22], [-1.66, 7.66, 53.24], [0.49, 6.15, 52.23], [-1.49, 5.38, 50.58], [0.31, 3.89, 50.55], [-1.56, 7.72, 47.27], [0.23, 6.21, 47.24], [-1.75, 5.45, 45.59], [0.4, 3.94, 44.58], [-0.68, 6.97, 43.58], [1.47, 5.46, 42.58], [-0.51, 4.69, 40.92], [-3.0, 6.23, 40.9], [-0.59, 7.02, 37.62], [1.2, 5.52, 37.59], [-0.77, 4.76, 35.94], [-2.87, 6.31, 34.85], [0.27, 6.28, 33.86], [-1.86, 7.89, 32.8], [0.11, 3.72, 31.6], [-1.98, 5.59, 30.69], [-2.62, 8.34, 56.89], [-4.99, 10.02, 56.9], [1.56, 3.12, 55.25], [-4.87, 7.67, 54.22], [2.63, 4.63, 53.24], [-3.8, 9.18, 52.23], [-5.78, 8.42, 50.58], [-3.98, 6.92, 50.55], [2.72, 4.68, 47.27], [-4.06, 9.25, 47.24], [-6.04, 8.49, 45.59], [-3.89, 6.97, 44.58], [-4.97, 10.01, 43.58], [-2.82, 8.49, 42.58], [-4.8, 7.73, 40.92], [1.28, 3.2, 40.9], [-4.88, 10.06, 37.62], [-3.08, 8.56, 37.59], [-5.06, 7.8, 35.94], [1.44, 3.32, 35.01], [-4.0, 9.34, 33.93], [2.37, 4.72, 32.79], [-4.12, 7.23, 31.41], [-6.28, 8.53, 31.42]], "largest_force_eV_per_A": 0.057}, "notes_on_the_results": {"warnings": ["In r²SCAN's narrower gaps the two crystals' bands overlap, so charge that passes between them may make the offsets too small.", "The joined cell has rearranged, moving an atom of Se in ZrSe₃ by 1.4 Å, and another search could end elsewhere."]}, "run_times": ["structure search with the learned potential PET-MAD and D3 (195 atoms): 230 s on 16 vCPUs (AMD EPYC).", "r²SCAN+rVV10 potentials and edges of a bulk crystal in our DFT code, 2 runs (3 to 8 atoms): 5 to 10 s each on 16 vCPUs (AMD EPYC).", "HSE06 band edges of a bulk crystal in our DFT code, 2 runs (3 to 8 atoms): 9 to 17 s each on 16 vCPUs (AMD EPYC).", "r²SCAN+rVV10 relaxation of a slab in our DFT code, 3 runs (96 to 195 atoms): 143 to 1,546 s each on 16 vCPUs (AMD EPYC, Intel Xeon).", "r²SCAN+rVV10 single point of a slab in our DFT code, 3 runs (96 to 195 atoms): 80 to 1,443 s each on 16 vCPUs (AMD EPYC, Intel Xeon)."]}